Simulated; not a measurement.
{"formula": "Y3Ga5SnO14", "space_group": "P321", "property": "effective masses", "method": {"name": "r²SCAN without spin–orbit coupling or phonons, as the bare bands' conductivity masses, averaged over each edge's carriers at 300 K", "program": "The DFT code and BoltzTraP2 26.3.1", "known_error": "We have no test on bands as narrow as its holes', whose masses depend strongly on the functional, and whose real carriers often hop as small polarons, while in our tests the electrons' masses of 12 semiconductors were 8% off HSE06's."}, "notes": ["A carrier's mass is the harmonic mean over directions.", "The distance to the next band is the least at one k-point, among the states within 0.1 eV of the edge.", "Coordinates of k are in the reciprocal axes of the conventional cell.", "The remaining notes are on the crystal's structure and ground state.", "The gap in r²SCAN is typically 20 to 30% too narrow, by our tests."], "structure": {"cell": {"a": 7.997, "c": 5.099}, "sites": [["Y", "3e", 0.4266, 0, 0], ["Ga", "2d", "1/3", "2/3", 0.4647], ["Ga", "3f", 0.7554, 0, 0.5], ["Sn", "1a", 0, 0, 0], ["O", "2d", "1/3", "2/3", 0.8188], ["O", "6g", 0.0721, 0.2303, 0.7535], ["O", "6g", 0.1334, 0.6714, 0.2889]], "relaxed_in": "r²SCAN", "starting_structure": "a guess, made by putting other elements into another crystal's structure, and relaxing or resizing it with learned potentials"}, "values": {"electron_mass_mₑ": 0.4, "electron_masses_by_direction_mₑ": {"in the ab plane": 0.4, "along c": 0.39}, "electron_density_of_states_mass_mₑ": 0.39, "effective_density_of_conduction_states_at_300_K_per_cm3": 6.1e+18, "conduction_bottom_at": "Γ", "distance_to_the_next_conduction_band_eV": 1.99, "hole_mass_mₑ": 6.9, "hole_masses_by_direction_mₑ": {"in the ab plane": 7.3, "along c": 6.1}, "hole_density_of_states_mass_mₑ": 12, "effective_density_of_valence_states_at_300_K_per_cm3": 1e+21, "valence_top_at": "near k = (0, 0, 0.2)", "distance_to_the_next_valence_band_eV": 0.0}, "ground_state": {"method": "r²SCAN", "program": "dft", "energy_above_hull_meV_per_atom": 64, "magnetic_order": "none"}, "run_times": {"this_property": ["r²SCAN single point with band energies, 5 runs (23 atoms, 36 k-points): from 13 s (bands at 31 k-points) to 74 s (bands at 320 k-points) on 16 vCPUs (AMD EPYC), summing to 3.2 min.", "r²SCAN single point with band energies, 2 runs (23 atoms, 36 k-points): 14 s (bands at 1 k-point) and 19 s (bands at 18 k-points) on 4 vCPUs (AMD EPYC).", "BoltzTraP2, band interpolation and Boltzmann transport (23 atoms, 9 bands, 370 irreducible k-points): 13 s on 4 vCPUs (Intel Xeon).", "Together these used 55 vCPU-minutes."]}}